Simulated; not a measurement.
{"formula": "Ag3Mg2P5O16", "space_group": "P2/c", "property": "orbital make-up of the electronic states", "method": {"name": "r²SCAN, with Löwdin's projections of the states", "program": "our DFT code", "known_error": "In our tests on 61 crystals, our DFT code and VASP agreed within 0.05 eV on a centre and 1 point on a share nine times in ten, but another choice of orbitals often changes a share by 10 to 60% of itself, and typically moves a centre by 0.1 eV, or by 0.3 for an early metal's d and 0.7 for a metal's p."}, "notes": ["Our DFT code projects the states on free atoms' orbitals, made orthogonal by Löwdin's method, and our own script averages over energy, so counts and shares are approximate.", "A shell's centre is the mean energy of the middle 80% of its filled states, over all its element's atoms, and its marks are the means around their 10% and 90% points. Its count includes its share of the bonds, so a formally empty shell has one too.", "Energies are from the valence-band top, and states are counted down to −12 eV. A shell may have gaps between its marks, so its centre is a mean and needn't be a level. Weight in a distant band can pull a mark far out, and the centre too.", "The shares of the highest filled and the lowest empty state are means over any states that are degenerate with them. Those within 0.3 eV can differ, since a flatter band nearby can outweigh that state.", "The remaining notes are on the crystal's structure and ground state.", "r²SCAN puts Cu's and Ag's filled d levels too high, so such a compound's gap is typically 0.8 to 1.5 eV too narrow, and can close."], "caution": "Some of these results are doubtful; see the notes after them.", "structure": {"cell": {"a": 5.227, "b": 6.905, "c": 18.795, "beta": 89.59}, "sites": [["Ag", "2e", 0, 0.0143, 0.25], ["Ag", "4g", 0.248, 0.3431, 0.4683], ["Mg", "4g", 0.236, 0.1802, 0.908], ["P", "2f", 0.5, 0.7323, 0.25], ["P", "4g", 0.2543, 0.4738, 0.6311], ["P", "4g", 0.2648, 0.1212, 0.0833], ["O", "4g", 0.0152, 0.4251, 0.8875], ["O", "4g", 0.0831, 0.0186, 0.6195], ["O", "4g", 0.1619, 0.21, 0.015], ["O", "4g", 0.2814, 0.3003, 0.1412], ["O", "4g", 0.3067, 0.4107, 0.7115], ["O", "4g", 0.3469, 0.1563, 0.803], ["O", "4g", 0.4621, 0.0541, 0.4247], ["O", "4g", 0.4618, 0.3943, 0.5832]], "relaxed_in": "r²SCAN", "starting_structure": "a guess, made by putting other elements into another crystal's structure, and relaxing or resizing it with learned potentials"}, "values": {"filled_shells": {"Ag 4d": {"electrons_per_atom": 9.9, "centre_eV": -1.17, "lower_mark_eV": -2.9, "upper_mark_eV": -0.3}, "P 3p": {"electrons_per_atom": 1.1, "centre_eV": -6.39, "lower_mark_eV": -10.0, "upper_mark_eV": -3.1}, "O 2p": {"electrons_per_atom": 5.0, "centre_eV": -4.03, "lower_mark_eV": -7.5, "upper_mark_eV": -1.5}}, "shares_within_0.3_eV_of_the_valence_band_top_percent": {"Ag 4d": 65, "O 2p": 33, "P 3p": 1, "the rest": 2}, "shares_within_0.3_eV_of_the_conduction_band_bottom_percent": {"O 2p": 5, "the rest": 94}, "shares_of_the_highest_filled_state_percent": {"Ag 4d": 60, "O 2p": 37, "P 3p": 1, "the rest": 2}, "shares_of_the_lowest_empty_state_percent": {"O 2p": 4, "the rest": 95}}, "ground_state": {"method": "r²SCAN", "program": "our DFT code", "energy_above_hull_meV_per_atom": 3, "magnetic_order": "none"}, "notes_on_the_results": {"notes": ["What a shell has below the lowest energy that is counted, as in the 2s bands of N, O and F, is left out, so its count can be short. That limit may run through a band here, so the marks and centres of P 3p may depend on it.", "The rest of the states lies in shells that aren't named, such as most elements' outer s, or in no orbital, as between the atoms. At the conduction-band bottom it is so large that the named shells are a poor description. Most metals' empty p shells aren't projected on, so their neighbours' counts and shares take in part of that weight."]}, "run_times": {"this_property": ["Our DFT code, r²SCAN single point with density of states (52 atoms, 60 k-points, 264-point k-mesh for the density of states): 2.5 min on 16 vCPUs (AMD EPYC)."]}}